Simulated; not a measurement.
{"reaction": "Mo(CH3)2Cl3 + Al(CH3)3 → Mo(CH3)3Cl2 + Al(CH3)2Cl", "what": "Exchange of ligands in the gas: Cl on Mo changes places with CH3 on the Al of Al(CH3)3.", "about": "One reaction of two uncharged molecules in the gas. The first is a precursor for atomic layer or chemical vapour deposition, a fragment of one or the product of its earlier exchanges, and the other a co-reactant, etchant, by-product or radical that it may meet. Such reactions run where doses overlap, and are only analogues of those on a surface. The reaction was listed by rule, so the same pair may react faster in another way, and its molecules may never have been made. Each is taken as a monomer, though some, such as BH3 and many of Al's, dimerise. Formulas show which atoms are joined, and no multiple bonds.", "method": {"program": "PySCF 2.15.1, in Gaussian basis sets with density fitting. Elements beyond Kr have scalar-relativistic core potentials, and lighter ones no relativity.", "search": "The learned potential OrbMol-v2 searched each molecule's shapes, conformers and spins. It sought the path from random guesses with the bonds half made, and by drawing the free molecules together, and followed each saddle down on both sides. Isomers of one complex are taken to interconvert freely.", "structures": "The lowest few forms of each molecule and the lowest path's saddles were relaxed in ωB97X-D3(BJ), in def2-TZVP with def2-SVP on C and H. So were that path's intermediates, and the reactants' complex and the deepest one where the potential binds them by over 34 kJ/mol, in one whole spin. That functional also gave the harmonic vibrations (by finite differences), the dipoles, the Mayer bond orders and the Hirshfeld charges, whose free atoms are spherical, spin-restricted Hartree–Fock ones. A structure that is marked as repeated is ωB97X-V's instead, as are its vibrations.", "energies": "Single points on those structures in def2-TZVPD, with no counterpoise correction. ωB97M-V is the main method, and each molecule has the spin that is lowest in it. Open shells are unrestricted, and so is a singlet saddle, pair's complex or molecule with a partly filled d shell, where ωB97X-D3(BJ) finds that lower. Those states were tested for stability only in that functional, from which the others start. The d⁰ molecules of Cr, Ru and Os were tested too, unless a doubt says otherwise, but are taken as open shells only where all four functionals prefer that by 8 kJ/mol or more, since exact exchange favours it. Other singlet molecules are restricted and untested. r²SCAN has no exact exchange, and usually puts barriers too low. Spin–orbit coupling is left out, but for the levels of free O, OH and halogen atoms, which are from separate first-order PBE0 runs in our DFT code.", "CCSD(T)": "On restricted Hartree–Fock orbitals with a frozen core, in def2-TZVPP, plus MP2's change on going to def2-QZVPP. It isn't extrapolated to a complete basis. Transition metals' outer s and p shells, and the d shells of Ga to Br and In to I, are correlated in these valence bases with no counterpoise correction, which overbinds their saddles and complexes (by up to 26 kJ/mol, or 39%, in a few tests in MP2).", "thermal_terms": "Ideal gases at 1 bar, of rigid rotors with unscaled harmonic vibrations, each in one conformer. The entropy of modes under about 100 cm⁻¹ is damped by Grimme's formula. All the methods share these terms.", "rates": "Transition-state theory from the free reactants over each saddle, with Eckart's tunnelling. That is in series with their meeting, as hard spheres 5 Å across, and with the products' parting, by detailed balance with such a meeting (or for a single product, with its falling apart at kT/h). They're forward rates, in the limit of high pressure, with any complex in a steady state. An error of 10 kJ/mol changes one eightfold at 300 °C. The shared entropies' error can be tenfold too, and isn't in the spread."}, "known_errors": ["Against measurements on small molecules, ωB97M-V missed three of our five marks. Its reaction enthalpies are off by 7 kJ/mol on average (8%) in 27 cases with no transition metal, which passed, and by 20 (24%) in 14 with one, which missed. Its 16 rates of abstraction are off threefold on average, which passed. Its 12 other rates are off twentyfold, and their changes between like cases by 106%, which missed. The worst are its only two of transition metals: Ti(NMe2)4 with NH3 is ten million times too slow, for no known reason, and Fe(CO)4 with H2, which changes spin, 20,000 times too fast. Its 20 activation energies are off by 7 kJ/mol (42%), which missed. In that order CCSD(T), which lacks that Ti case, is off by 6%, 16%, elevenfold, eightfold and 21%. Four more cases have no calculated rate. Nearly all the rates are of silanes and germanes, and none is of Mo, W, Ru, Rh or Ir, nor of an exchange between centres, a silylation, an addition to an oxo or a transfer of O.", "In 47 random cases with a rate, most of them small, a separate search from other random starts gave one over ten times higher in 1 (2%), by 300,000 times, and over ten times lower in 2.", "DFT refines only the potential's lowest saddle for a stage, unless that fails. "], "molecules": {"Mo(CH3)2Cl3": {"spin": "doublet", "reacting_bonds": ["Mo–Cl 2.20 Å, order 1.08"], "charges_e": ["Mo +0.66"], "dipole_D": 0.54, "symmetry_number": 2}, "Al(CH3)3": {"spin": "singlet", "reacting_bonds": ["Al–C 1.96 Å, order 1.05"], "dipole_D": 0.01, "symmetry_number": 6}, "Mo(CH3)3Cl2": {"spin": "doublet", "reacting_bonds": ["Mo–C 2.08 Å, order 1.15"], "charges_e": ["Mo +0.69"], "dipole_D": 0.45, "symmetry_number": 6}, "Al(CH3)2Cl": {"spin": "singlet", "reacting_bonds": ["Al–Cl 2.11 Å, order 1.14"], "charges_e": ["Al +0.58"], "dipole_D": 2.18, "symmetry_number": 2}}, "reaction_enthalpy_at_298_K_kJ_mol": {"ωB97M-V": -52.9, "PW6B95-D3(BJ)": -46.7, "PBE0-D3(BJ)": -47.2, "r²SCAN-D4": -46.2, "CCSD(T)": -48.1, "range": "6.7 kJ/mol, 14% of their mean size", "signs": "agree"}, "of_which_zero_point_kJ_mol": -0.3, "reaction_entropy_at_298_K_J_mol_K": 6.8, "ωB97M-V_reaction_free_energy_at_1_bar_kJ_mol": {"100 °C": -55.1, "200 °C": -55.2, "300 °C": -55.2, "400 °C": -55.2}, "paths": [{"whole_spin": "doublet", "tries": 64, "path": "The lowest found. A lower one may exist.", "stages": [{"repeated": "So it was repeated in ωB97X-V, which gave any structure and vibrations here.", "no_saddle_in_DFT": "On the potential the free reactants can fall together into the products' complex with no barrier. ωB97X-V single points at 25 places on that approach, from +31 to -59 kJ/mol over those molecules in their lowest spins (with the zero of the first run), rise by 9 kJ/mol, so there may be a barrier of up to about that, but a search from their top found no saddle of this reaction."}], "lowest_complexes_found": [{"what": "the products' complex", "enthalpy_over_the_free_reactants_at_298_K_kJ_mol": {"ωB97M-V": -109.6, "PW6B95-D3(BJ)": -107.7, "PBE0-D3(BJ)": -103.2, "r²SCAN-D4": -97.7, "range": "11.9 kJ/mol, 11% of their mean size", "signs": "agree"}, "entropy_at_298_K_J_mol_K": -183.4, "parting": ["Mo–Cl 2.72 Å, order 0.49", "Al–C 3.86 Å, order 0.00"], "forming": ["Mo–C 2.09 Å, order 1.15", "Al–Cl 2.24 Å, order 0.71"], "other_bonds_between_the_two": ["Cl–Al 2.30 Å, order 0.57"], "charge_on_the_first_reactants_atoms_e": 0.08, "spin_on_them": 0.98}, {"what": "the reactants' complex", "enthalpy_over_the_free_reactants_at_298_K_kJ_mol": {"ωB97M-V": -35.3, "PW6B95-D3(BJ)": -38.3, "PBE0-D3(BJ)": -36.9, "r²SCAN-D4": -35.6, "range": "3.0 kJ/mol, 8% of their mean size", "signs": "agree"}, "entropy_at_298_K_J_mol_K": -162.0, "parting": ["Mo–Cl 2.34 Å, order 0.93", "Al–C 1.97 Å, order 1.04"], "forming": ["Mo–C 3.91 Å, order 0.00", "Al–Cl 2.56 Å, order 0.29"], "charge_on_the_first_reactants_atoms_e": 0.26, "spin_on_them": 0.99}]}], "rates": {"no_saddle": "The methods enter only by the reaction's free energy, so their agreement says nothing of the rate's error.", "°C": [100, 200, 300, 400], "log10_rate_constant_cm3_per_molecule_and_s": {"hard spheres": [-9.5, -9.5, -9.4, -9.4]}, "ωB97M-V_log10_chance_per_collision": [0.0, 0.0, 0.0, 0.0], "ωB97M-V_limited_at_300_°C_by": "the reactants' meeting, so this is only a ceiling, and the need to line up can make the real rate far lower"}, "doubts": ["Some of these results are doubtful; see the notes after them."], "notes_on_the_results": {"doubts": ["A stage of the doublet path has no saddle in DFT, and its rate takes that stage to be no bottleneck."]}, "run_times": ["search over shapes, conformers and spins, with the learned potential OrbMol-v2, 4 runs (10 to 15 atoms): 26 to 30 s each on 4 vCPUs (AMD EPYC, Intel Xeon).", "ωB97X-D3(BJ) relaxations and vibrations, and single points in four functionals, in PySCF, 2 runs (12 to 15 atoms): 1,117 to 1,415 s each on 8 vCPUs (AMD EPYC).", "ωB97X-D3(BJ) relaxations and vibrations, and single points in four functionals, in PySCF, 2 runs (10 to 13 atoms): 141 to 320 s each on 4 vCPUs (AMD EPYC).", "search for a reaction's path, with the learned potential OrbMol-v2 (25 atoms): 721 s on 16 vCPUs (Intel Xeon).", "ωB97X-D3(BJ) single points along a path, and a saddle search from its top, in PySCF (25 atoms): 22,798 s on 16 vCPUs (Intel Xeon).", "ωB97X-V single points along a path, and a saddle search from its top, in PySCF (25 atoms): 19,647 s on 32 vCPUs (AMD EPYC).", "ωB97X-D3(BJ) relaxation of a complex, its vibrations, and single points in four functionals, in PySCF, 2 runs (25 atoms): 7,102 to 7,846 s each on 16 vCPUs (Intel Xeon).", "CCSD(T) in a triple-zeta basis, and MP2 in that and a quadruple-zeta one, in PySCF, 2 runs (12 to 15 atoms): 9,727 to 10,298 s each on 32 vCPUs (AMD EPYC).", "CCSD(T) in a triple-zeta basis, and MP2 in that and a quadruple-zeta one, in PySCF, 2 runs (10 to 13 atoms): 167 to 398 s each on 8 vCPUs (AMD EPYC)."]}